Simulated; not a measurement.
{"series": "Ni clusters on bare Ge(100), with buckled dimers (p(2×2))", "what_changes": "the number of atoms", "about": "These values are gathered from the members' own records, and the series may have further members that aren't given here. A pair of members is compared in the methods that have both. The methods disagree on it if two put it in opposite orders, each by more than any stated margin, and it's otherwise too close to tell if one is within that margin. Signs are counted likewise. A percentage is null where the mean size is within the margin. Agreement between methods doesn't show that they're right.", "quantities": [{"quantity": "energy per atom over the bulk metal, in eV", "methods_and_checks": ["Slab DFT in our DFT code, on the lowest flat and heaped clusters that a search with learned potentials and DFT found. Each semilocal method relaxed those, and any hybrid's or VASP's values are single points. A positive binding is a gain. One that breaks or much stretches a bond of the slab counts as reacted, and is used only where no other was found, or where most clusters react. A cluster is heaped if an atom sits on top of others, or stands over 1.2 Å above one and clearly further from the slab, so an upright one counts. Any other is called flat, and can be tilted, puckered or even three-dimensional. Either may be a saddle. This method missed our own marks against measurements. In r²SCAN+rVV10, dimers' binding on metals had a median error of 47% (0.09 eV; always guessing the measured median gives 34%), too strong in 6 of 14, with the right sign in 10 of 11 changes over 0.1 eV. Lone atoms' binding, nearly all on metals, had a median error of 26% (0.53 eV; always guessing the measured median gives 15%), too strong in 21 of 26, with the right sign in 48 of 62 changes over 0.1 eV. Whether the flat cluster of six is the lower gave the observed wetting in 50 of 59 pairs, and wrongly said 'wets' in 9 and 'does not wet' in 0, while guessing that metals alone are wetted gets 50. No nitride, silica or passivated face was among these. The search can miss a form's lowest cluster, and the slab, its mesh or a sheet's cell can be too small. A search of twice the effort from another seed, on 25 random pairs whose surface mostly stays intact, ended over 0.1 eV lower for 8 of 129 structures and as much higher for 1 (by at most 1.2 eV, or 11% of that one's binding against free atoms). It found 6 forms that the first hadn't, and missed 3. With a denser mesh (and a metal one layer thicker) or a wider sheet, the binding per atom of 12 clusters of four against free atoms moved by at most 0.09 eV (2%). Heaped less flat moved by at most 0.11 eV (10% of its mean size), but for one case whose new search missed the lowest heap, by 2.0 eV."], "members": [{"member": "2 atoms", "note": "The cluster that the energies use lies wholly beneath the slab's top layer, so they say nothing of how the metal binds to this surface or wets it. The surface reacts, and a lower structure may well have been missed.", "r²SCAN+rVV10": 0.43, "PBEsol": 0.17, "rev-vdW-DF2": 0.32}, {"member": "3 atoms", "note": "The surface reacts, and a lower structure may well have been missed.", "r²SCAN+rVV10": 0.44, "PBEsol": 0.14, "rev-vdW-DF2": 0.22}], "agreement": {"margin": 0.04, "all methods": {"on_each_member's_sign": {"agree": 2, "disagree": 0}, "on_each_pair's_order": {"agree": 0, "disagree": 0, "too_close_to_tell": 1}}, "PBEsol against r²SCAN+rVV10": {"on_each_member's_sign": {"agree": 2, "disagree": 0}, "on_each_pair's_order": {"agree": 0, "disagree": 0, "too_close_to_tell": 1}, "mean_difference": -0.28, "mean_absolute_difference_as_percent_of_the_mean_size": 64.4, "mean_absolute_difference_in_changes_between_members_as_percent_of_their_mean_size": null}, "rev-vdW-DF2 against r²SCAN+rVV10": {"on_each_member's_sign": {"agree": 2, "disagree": 0}, "on_each_pair's_order": {"agree": 0, "disagree": 0, "too_close_to_tell": 1}, "mean_difference": -0.165, "mean_absolute_difference_as_percent_of_the_mean_size": 37.9, "mean_absolute_difference_in_changes_between_members_as_percent_of_their_mean_size": null}}}]}